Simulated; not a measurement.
{"formula": "LuAg5F8", "space_group": "I-4", "property": "Bader charges", "method": {"name": "r²SCAN, with Bader's analysis of the density", "program": "our DFT code", "known_error": "In our tests on over 100 crystals, our DFT code's and VASP's mean charges of an element differed by 0.01 e in the median, and by about 0.3 e at most, in perchlorates, where our DFT code's match a calculation with all the electrons."}, "notes": ["A Bader charge is not an oxidation state: in a salt it's usually smaller, and in an alloy it also counts how the atoms share the space.", "Our own script averages the atoms' charges, and gives any maximum of the density on a bond between two like atoms of a non-metal or metalloid to those atoms.", "The remaining notes are on the crystal's structure and ground state.", "r²SCAN puts Cu's and Ag's filled d levels too high, so such a compound's gap is typically 1 to 2 eV too narrow, and can close."], "values": {"mean_charges_e": {"Ag": 0.76, "Lu": 2.35, "F": -0.77}, "mean_basin_volumes_Å3": {"Ag": 16.8, "Lu": 10.9, "F": 11.6}}, "structure": {"cell": {"a": 7.179, "c": 7.266}, "sites": [["Ag", "2a", 0, 0, 0], ["Ag", "8g", 0.0917, 0.2511, 0.6674], ["Lu", "2c", 0, 0.5, 0.25], ["F", "8g", 0.0496, 0.3256, 0.9953], ["F", "8g", 0.0705, 0.2132, 0.3347]], "relaxed_in": "r²SCAN", "starting_structure": "a guess, made by putting other elements into another crystal's structure, and relaxing or resizing it with learned potentials"}, "ground_state": {"method": "r²SCAN", "program": "our DFT code", "energy_above_hull_meV_per_atom": 11, "magnetic_order": "none"}, "run_times": {"this_property": ["Our DFT code, r²SCAN single point with Bader charges (14 atoms, 192 k-points): 47 s on 4 vCPUs (Intel Xeon)."]}}